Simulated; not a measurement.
{"material": "R-3m Sr₃P₂O₈(0001) on P4₂/mnm TiO₂(101)", "family": "junctions of semiconductors and insulators", "design": {"substrate": "TiO2", "film": "Sr3P2O8", "fit": 1}, "method": "One abrupt interface between two stoichiometric slabs in vacuum, at 0 K, with the film strained to the substrate. Indices are on the axes of each space group's standard setting. Each crystal was relaxed beforehand in r²SCAN+rVV10 in VASP. The learned potential PET-MAD ranked its faces and endings, and with D3 chose the arrangement, and but for magnetic metals and some other magnets set the film's thinning and inner displacements and each slab's far face, which DFT holds as they are. r²SCAN+rVV10 in our DFT code (PAW, 480 eV, dipole correction) relaxed up to 6 Å on each side of the interface, and the same atoms of each slab alone, for up to three pairs of endings. The values are those of the pair with the highest work of separation less the cost of its two cuts, which is the potential's less what the bare slabs gain in DFT. Band edges are those of the unstrained bulk crystals in HSE06, plus any spin–orbit shift from r²SCAN in VASP, lined up by the atoms' potentials in each slab's middle, and followed to the interface along any field there.", "check_against_measurements": {"summary": "The valence offsets were compared with published measurements on 103 pairs, whatever face was measured, and the conduction offsets on 40, many of them derived from measured gaps. They were 0.91 and 0.93 eV off (root mean square). Half of the valence offsets were within 0.38 eV, but 19 missed by over 1 eV, and the worst by 3.9 eV. Sorted afterwards, those with a face that is said to be made neutral by a partly filled plane, or with a warning of a field, did no better than predicting no change, and those with a gap of over 6 eV were about 1.2 eV off. The work and the dipole are unchecked. About a fifth of the library was added after this comparison: most of its magnets, ordered alloys and semimetals, every crystal of over 24 atoms, and those with Pr, Nd or a noble gas.", "properties": {"valence offset": {"bar": "missed, with a mean error in a change of 0.92 eV, against a bar of 0.35 and 1.76 for predicting no change", "least_change_taken_as_resolved": "0.95 eV"}, "conduction offset": {"bar": "missed, with a mean error in a change of 0.70 eV, against a bar of 0.35 and 1.42 for predicting no change", "least_change_taken_as_resolved": "0.95 eV"}}}, "known_limit": "Our DFT code often warns that a k-mesh, which is shifted off Γ, lacks the crystal's symmetry. For 107 bulk crystals with that warning, the HSE06 gaps were within 0.1 eV of VASP's. Its effect on the slabs is untested.", "warnings": ["Nothing tests how far the two crystals would react in time, or whether this interface could be grown. Other faces, endings or oxygen contents can give very different values."], "substrate": {"formula": "TiO2", "space_group": "P4_2/mnm", "lattice_lengths_A": [4.587, 4.587, 2.957], "face": "(101)", "cells_in_the_ending": 1, "outer_planes_before_relaxing": "O₂, Ti₂ at 0.8 Å, O₂ at 1.5 Å, O₂ at 2.5 Å", "on_the_relaxed_bare_face": "each element's outermost atom lies at a depth of 0.0 Å for O and 0.8 Å for Ti", "hse06_gap_eV": 3.37, "r2scan_rvv10_gap_without_spin_orbit_coupling_eV": 2.21, "spin_orbit_coupling_included": false, "bare_ionisation_energy_eV": 7.54, "bare_electron_affinity_eV": 4.16}, "film": {"formula": "Sr3P2O8", "space_group": "R-3m", "lattice_lengths_A": [5.363, 5.363, 19.742], "face": "(0001)", "cells_in_the_ending": 1, "outer_planes_before_relaxing": "Sr, O₃ at 0.5 Å, P at 1.1 Å, SrO₂ at 2.5 Å", "on_the_relaxed_bare_face": "each element's outermost atom lies at a depth of 0.0 Å for Sr, 0.3 Å for O and 0.9 Å for P", "note": "The lattice lengths are the unstrained crystal's, and the bare levels the strained film's.", "hse06_gap_eV": 7.53, "r2scan_rvv10_gap_without_spin_orbit_coupling_eV": 6.48, "spin_orbit_coupling_included": true, "bare_ionisation_energy_eV": 5.42, "bare_electron_affinity_eV": -2.11}, "fit": "2 cells of Sr₃P₂O₈(0001) on 2 of TiO₂(101), with [1-210] along [10-1], in 50.1 Å² and 174 atoms; the film is strained by +1.8% and −1.2% in the plane and +0.1% along its normal", "values": {"valence_offset_eV": 1.66, "conduction_offset_eV": 5.82, "work_of_separation_J_per_m2": 0.57, "shortest_distance_across_A": 2.67, "interface_dipole_eV": -0.46, "alignment": "staggered (type II), with the lower conduction edge in TiO₂ and the higher valence edge in Sr₃P₂O₈"}, "standard_errors": {}, "definitions": {"valence_offset_eV": "The film's valence edge less the substrate's.", "conduction_offset_eV": "The film's conduction edge less the substrate's.", "work_of_separation_J_per_m2": "The energy to part the interface into two relaxed slabs, with the film still strained.", "shortest_distance_across_A": "The shortest distance between an atom of the substrate and one of the film.", "interface_dipole_eV": "How far joining raises the film's levels against the substrate's, from where a common vacuum level puts them."}, "search": ["the learned potential PET-MAD, with D3's dispersion, relaxed 32 placings, and has a work of separation of 0.72 J/m² for this one", "TiO₂ ends, before relaxing and in one cell of its face, in O₂, Ti₂ at 0.8 Å, O₂ at 1.5 Å, O₂ at 2.5 Å", "Sr₃P₂O₈ ends, before relaxing and in one cell of its face, in Sr, O₃ at 0.5 Å, P at 1.1 Å, SrO₂ at 2.5 Å"], "other_endings": [], "bonding": "shortest distance across 2.67 Å (Sr–O, the film's atom first); contacts within 1.17 times their covalent radii and 0.7 Å of both atoms' shortest: Sr–O 8.0 per nm² at 2.67–2.72 Å, Sr–Ti 4.0 per nm² at 3.37 Å", "structure": {"cell_A": [[0.0, 5.458, 0.0], [-9.175, 0.0, 0.0], [0.0, 0.0, 53.76]], "symbols": "O O Ti Ti O O O O Ti Ti O O O O Ti Ti O O O O Ti Ti O O O O Ti Ti O O O O Ti Ti O O O O Ti Ti O O O O Ti Ti O O O O Ti Ti O O O O Ti Ti O O O O Ti Ti O O O O Ti Ti O O O O Ti Ti O O O O Ti Ti O O O O Ti Ti O O O O Ti Ti O O Sr O O O P O Sr O P O O O Sr Sr O O O P O Sr O P O O O Sr Sr O O O P O Sr O P O O O Sr Sr O O O P O Sr O P O O O Sr Sr O O O P O Sr O P O O O Sr Sr O O O P O Sr O P O O O Sr", "substrate_atoms": 96, "positions_from_the_learned_potential_A": [[-3.26, 4.52, 7.36], [-3.63, 1.8, 7.36], [-4.36, 0.34, 8.17], [-2.52, 3.07, 8.17], [-1.39, 1.43, 8.81], [-0.9, 4.16, 8.81], [-3.22, 2.94, 9.84], [-3.66, 0.21, 9.84], [-4.69, 4.09, 10.52], [-2.19, 1.36, 10.52], [-1.38, 5.3, 11.31], [-0.91, 2.57, 11.31], [-3.18, 1.35, 12.28], [-3.7, 4.08, 12.28], [-4.59, 2.55, 13.05], [-2.29, 5.28, 13.05], [-1.4, 3.73, 13.8], [-0.9, 1.0, 13.8], [-3.19, 5.24, 14.77], [-3.69, 2.51, 14.77], [-4.59, 0.95, 15.53], [-2.29, 3.68, 15.53], [-1.4, 2.12, 16.29], [-0.9, 4.85, 16.29], [-3.19, 3.63, 17.26], [-3.69, 0.91, 17.26], [-4.59, 4.81, 18.02], [-2.29, 2.08, 18.02], [-1.4, 0.52, 18.77], [-0.9, 3.25, 18.77], [-3.19, 2.03, 19.75], [-3.69, 4.76, 19.75], [-4.59, 3.2, 20.5], [-2.29, 0.48, 20.5], [-1.4, 4.4, 21.31], [-0.88, 1.68, 21.28], [-3.2, 0.46, 22.25], [-3.68, 3.19, 22.25], [-4.52, 1.69, 22.98], [-2.36, 4.42, 22.98], [-1.38, 2.8, 23.68], [-0.93, 0.07, 23.77], [-3.2, 4.29, 24.73], [-3.68, 1.57, 24.73], [-4.74, 5.37, 25.3], [-2.14, 2.64, 25.3], [-1.33, 1.27, 26.21], [-1.02, 3.93, 26.19], [-7.84, 4.52, 7.36], [-8.21, 1.8, 7.36], [-8.95, 0.34, 8.17], [-7.11, 3.07, 8.17], [-5.98, 1.43, 8.81], [-5.49, 4.16, 8.81], [-7.81, 2.94, 9.84], [-8.25, 0.21, 9.84], [-0.11, 4.09, 10.52], [-6.77, 1.36, 10.52], [-5.97, 5.3, 11.31], [-5.5, 2.57, 11.31], [-7.77, 1.35, 12.28], [-8.28, 4.08, 12.28], [0.0, 2.55, 13.05], [-6.88, 5.28, 13.05], [-5.98, 3.73, 13.8], [-5.49, 1.0, 13.8], [-7.78, 5.24, 14.77], [-8.28, 2.51, 14.77], [0.0, 0.95, 15.53], [-6.88, 3.68, 15.53], [-5.98, 2.12, 16.29], [-5.49, 4.85, 16.29], [-7.78, 3.63, 17.26], [-8.28, 0.91, 17.26], [0.0, 4.81, 18.02], [-6.88, 2.08, 18.02], [-5.98, 0.52, 18.77], [-5.49, 3.25, 18.77], [-7.78, 2.03, 19.75], [-8.28, 4.76, 19.75], [0.0, 3.2, 20.5], [-6.88, 0.48, 20.5], [-6.0, 4.4, 21.28], [-5.48, 1.68, 21.31], [-7.8, 0.45, 22.26], [-8.26, 3.18, 22.26], [-9.04, 1.66, 23.07], [-7.01, 4.38, 23.07], [-5.96, 2.81, 23.77], [-5.5, 0.07, 23.68], [-7.79, 4.34, 24.78], [-8.26, 1.61, 24.78], [-0.24, 5.38, 25.45], [-6.63, 2.66, 25.46], [-5.86, 1.21, 26.19], [-5.54, 4.0, 26.21], [-8.8, 5.31, 46.4], [-6.56, 3.83, 45.99], [-6.56, 1.32, 46.0], [-8.72, 2.58, 46.1], [-7.3, 2.57, 45.5], [-8.82, 5.3, 44.1], [-5.71, 5.31, 44.09], [-7.39, 2.57, 43.96], [-8.82, 5.3, 42.56], [-4.96, 1.31, 42.05], [-4.96, 3.84, 42.06], [-7.36, 5.3, 42.05], [-7.3, 2.58, 41.54], [-5.78, 5.3, 39.98], [-8.11, 1.11, 39.43], [-8.11, 4.04, 39.43], [-5.7, 2.59, 39.45], [-4.25, 2.57, 38.91], [-5.74, 5.31, 37.54], [-7.3, 2.58, 37.46], [-4.27, 2.57, 37.38], [-5.76, 5.31, 36.01], [-6.49, 4.04, 35.49], [-6.5, 1.11, 35.5], [-4.32, 5.3, 35.47], [-4.24, 2.58, 34.95], [-7.31, 2.58, 33.39], [-5.06, 1.12, 32.88], [-5.06, 4.04, 32.87], [-7.23, 5.31, 32.99], [-5.8, 5.31, 32.39], [-7.5, 2.6, 30.99], [-8.7, 5.3, 30.84], [-5.95, 5.31, 30.88], [-7.29, 2.58, 29.46], [-7.97, 1.33, 28.86], [-7.95, 3.83, 28.83], [-5.81, 2.57, 29.1], [-5.78, 5.32, 28.51], [-4.22, 2.58, 46.4], [-1.97, 1.1, 45.99], [-1.97, 4.05, 46.0], [-4.13, 5.31, 46.1], [-2.72, 5.3, 45.5], [-4.23, 2.57, 44.1], [-1.13, 2.58, 44.09], [-2.8, 5.29, 43.96], [-4.23, 2.58, 42.56], [-0.37, 4.04, 42.05], [-0.37, 1.11, 42.06], [-2.78, 2.57, 42.05], [-2.71, 5.31, 41.54], [-1.19, 2.58, 39.98], [-3.52, 3.84, 39.43], [-3.52, 1.31, 39.43], [-1.11, 5.31, 39.45], [-8.84, 5.3, 38.91], [-1.15, 2.58, 37.54], [-2.72, 5.31, 37.46], [-8.86, 5.3, 37.38], [-1.18, 2.58, 36.01], [-1.9, 1.31, 35.49], [-1.91, 3.84, 35.5], [-8.91, 2.57, 35.47], [-8.83, 5.31, 34.95], [-2.72, 5.3, 33.39], [-0.47, 3.84, 32.88], [-0.46, 1.31, 32.87], [-2.64, 2.57, 32.99], [-1.21, 2.58, 32.39], [-2.89, 5.3, 30.98], [-4.08, 2.57, 30.82], [-1.34, 2.58, 30.88], [-2.7, 5.3, 29.44], [-3.35, 4.03, 28.85], [-3.4, 1.08, 28.84], [-1.21, 5.32, 29.08], [-1.11, 2.58, 28.51]], "relaxed_positions_A": [[-3.26, 4.52, 7.36], [-3.63, 1.8, 7.36], [-4.36, 0.34, 8.17], [-2.52, 3.07, 8.17], [-1.39, 1.43, 8.81], [-0.9, 4.16, 8.81], [-3.22, 2.94, 9.84], [-3.66, 0.21, 9.84], [-4.69, 4.09, 10.52], [-2.19, 1.36, 10.52], [-1.38, 5.3, 11.31], [-0.91, 2.57, 11.31], [-3.18, 1.35, 12.28], [-3.7, 4.08, 12.28], [-4.59, 2.55, 13.05], [-2.29, 5.28, 13.05], [-1.4, 3.73, 13.8], [-0.9, 1.0, 13.8], [-3.19, 5.24, 14.77], [-3.69, 2.51, 14.77], [-4.59, 0.95, 15.53], [-2.29, 3.68, 15.53], [-1.4, 2.12, 16.29], [-0.9, 4.85, 16.29], [-3.19, 3.63, 17.26], [-3.69, 0.91, 17.26], [-4.59, 4.81, 18.02], [-2.29, 2.08, 18.02], [-1.4, 0.52, 18.77], [-0.9, 3.25, 18.77], [-3.19, 2.03, 19.75], [-3.69, 4.76, 19.75], [-4.59, 3.2, 20.5], [-2.29, 0.48, 20.5], [-1.39, 4.4, 21.28], [-0.89, 1.67, 21.26], [-3.2, 0.45, 22.23], [-3.69, 3.18, 22.23], [-4.55, 1.68, 22.99], [-2.34, 4.41, 22.99], [-1.39, 2.78, 23.68], [-0.91, 0.06, 23.77], [-3.2, 4.3, 24.7], [-3.68, 1.57, 24.7], [-4.71, 5.36, 25.31], [-2.16, 2.63, 25.31], [-1.32, 1.28, 26.18], [-1.04, 3.94, 26.17], [-7.84, 4.52, 7.36], [-8.21, 1.8, 7.36], [-8.95, 0.34, 8.17], [-7.11, 3.07, 8.17], [-5.98, 1.43, 8.81], [-5.49, 4.16, 8.81], [-7.81, 2.94, 9.84], [-8.25, 0.21, 9.84], [-0.11, 4.09, 10.52], [-6.77, 1.36, 10.52], [-5.97, 5.3, 11.31], [-5.5, 2.57, 11.31], [-7.77, 1.35, 12.28], [-8.28, 4.08, 12.28], [0.0, 2.55, 13.05], [-6.88, 5.28, 13.05], [-5.98, 3.73, 13.8], [-5.49, 1.0, 13.8], [-7.78, 5.24, 14.77], [-8.28, 2.51, 14.77], [0.0, 0.95, 15.53], [-6.88, 3.68, 15.53], [-5.98, 2.12, 16.29], [-5.49, 4.85, 16.29], [-7.78, 3.63, 17.26], [-8.28, 0.91, 17.26], [0.0, 4.81, 18.02], [-6.88, 2.08, 18.02], [-5.98, 0.52, 18.77], [-5.49, 3.25, 18.77], [-7.78, 2.03, 19.75], [-8.28, 4.76, 19.75], [0.0, 3.2, 20.5], [-6.88, 0.48, 20.5], [-5.99, 4.4, 21.26], [-5.49, 1.67, 21.28], [-7.79, 0.44, 22.25], [-8.26, 3.17, 22.25], [-9.06, 1.64, 23.07], [-7.0, 4.36, 23.07], [-5.97, 2.79, 23.78], [-5.49, 0.05, 23.68], [-7.8, 4.36, 24.75], [-8.26, 1.63, 24.75], [-0.22, 5.37, 25.49], [-6.66, 2.65, 25.5], [-5.84, 1.22, 26.16], [-5.56, 4.01, 26.18], [-8.8, 5.3, 46.39], [-6.56, 3.83, 45.98], [-6.56, 1.32, 45.99], [-8.72, 2.58, 46.09], [-7.3, 2.57, 45.49], [-8.82, 5.3, 44.08], [-5.72, 5.31, 44.08], [-7.39, 2.56, 43.95], [-8.82, 5.3, 42.55], [-4.96, 1.31, 42.04], [-4.96, 3.84, 42.05], [-7.36, 5.3, 42.04], [-7.3, 2.57, 41.52], [-5.78, 5.3, 39.96], [-8.11, 1.11, 39.42], [-8.11, 4.04, 39.42], [-5.7, 2.58, 39.44], [-4.25, 2.57, 38.9], [-5.74, 5.3, 37.53], [-7.3, 2.57, 37.45], [-4.27, 2.57, 37.37], [-5.76, 5.3, 36.0], [-6.49, 4.04, 35.48], [-6.5, 1.11, 35.49], [-4.32, 5.29, 35.45], [-4.24, 2.57, 34.94], [-7.31, 2.57, 33.38], [-5.06, 1.11, 32.82], [-5.06, 4.03, 32.8], [-7.23, 5.3, 32.94], [-5.81, 5.3, 32.35], [-7.52, 2.62, 30.9], [-8.71, 5.29, 30.83], [-5.96, 5.32, 30.83], [-7.29, 2.58, 29.38], [-7.96, 1.32, 28.77], [-7.95, 3.82, 28.71], [-5.8, 2.57, 29.01], [-5.77, 5.31, 28.51], [-4.22, 2.57, 46.39], [-1.97, 1.1, 45.98], [-1.97, 4.05, 45.99], [-4.14, 5.3, 46.09], [-2.72, 5.3, 45.49], [-4.23, 2.57, 44.08], [-1.13, 2.58, 44.08], [-2.8, 5.29, 43.95], [-4.23, 2.57, 42.55], [-0.37, 4.04, 42.04], [-0.37, 1.11, 42.05], [-2.78, 2.57, 42.04], [-2.71, 5.3, 41.52], [-1.19, 2.57, 39.96], [-3.53, 3.84, 39.42], [-3.52, 1.31, 39.42], [-1.11, 5.31, 39.44], [-8.84, 5.3, 38.9], [-1.15, 2.57, 37.53], [-2.72, 5.3, 37.45], [-8.86, 5.3, 37.37], [-1.18, 2.57, 36.0], [-1.9, 1.31, 35.48], [-1.91, 3.84, 35.49], [-8.91, 2.56, 35.45], [-8.83, 5.3, 34.94], [-2.72, 5.3, 33.38], [-0.47, 3.84, 32.83], [-0.47, 1.3, 32.81], [-2.64, 2.57, 32.94], [-1.22, 2.57, 32.36], [-2.88, 5.31, 30.91], [-4.09, 2.56, 30.81], [-1.35, 2.58, 30.83], [-2.69, 5.29, 29.37], [-3.35, 4.02, 28.77], [-3.39, 1.07, 28.76], [-1.2, 5.32, 29.0], [-1.12, 2.57, 28.51]], "largest_force_eV_per_A": 0.058}, "run_times": ["structure search with the learned potential PET-MAD and D3 (174 atoms): 370 s on 16 vCPUs (Intel Xeon).", "r²SCAN+rVV10 potentials and edges of a bulk crystal in our DFT code, 2 runs (6 to 13 atoms): 4 to 6 s each on 16 vCPUs (AMD EPYC).", "HSE06 band edges of a bulk crystal in our DFT code, 2 runs (6 to 13 atoms): 6 to 11 s each on 16 vCPUs (AMD EPYC).", "r²SCAN+rVV10 relaxation of a slab in our DFT code, 3 runs (78 to 174 atoms): 45 to 912 s each on 16 vCPUs (AMD EPYC).", "r²SCAN+rVV10 single point of a slab in our DFT code, 3 runs (78 to 174 atoms): 44 to 135 s each on 16 vCPUs (AMD EPYC, Intel Xeon)."]}